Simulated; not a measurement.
{"property": "migration barrier, by several methods", "host": "InP", "host_structure": "zinc-blende", "defect": "interstitial Pt", "charge": 1, "unpaired_electrons": 1, "definition": "The highest point of the lowest path that was found on which the guest can travel without end in at least one direction, counted from the defect's lowest form (a form is a relaxed local minimum), at a fixed charge and spin. As for diffusion in equilibrium, the path needn't pass through that form, though a guest that starts there has to get out of it first. The guest may take a host atom's site while that atom stays beside it (within 3.3 Å for the lowest form, unless the path has a lower one, and about 4.7 Å on the way, or 0.3 Å more in the larger cell). It leaves out the energy to form the defect, and any trapping at others. That path is r²SCAN's, for travel in all three dimensions. A rough first look in r²SCAN tried the charges +2, +1 and 0. This one was taken as the lowest of those over part of the gap. It needn't be the stable one at a given Fermi level.", "in_every_method": "The structures are r²SCAN's, in fixed supercells on the host's r²SCAN lattice, and the other methods' values are at those. A method shares the doubts of those that it builds on. There is no zero-point, thermal or spin–orbit term, and the two functionals have no added dispersion term. The number of unpaired electrons is held. A charged cell has a uniform background, and no correction, which would nearly cancel in a barrier.", "check_against_measurements": "The measured barriers were of guests and vacancies, mostly in silicon, all under 2.1 eV, and none of a halogen. RPA+ and CCSD(T) came no nearer than r²SCAN. The search can miss a lower form or path, which no later method would mend, and a measured barrier can include trapping or be along a harder direction.", "methods": [{"method": "r²SCAN", "program": "dft", "how": "Plane-wave PAW DFT, on the host's r²SCAN lattice, with the supercell fixed and all atoms free. Forms were relaxed from many starts and joined by climbing-image elastic bands, in r²SCAN at 420 eV, in 64 sites with 2×2×2 k-points. The search then went on from its low forms and hops in 216 sites with one mean-value k-point. In all it took 53 relaxations and 34 bands in r²SCAN. r²SCAN's barrier is from single points on the deciding structures, at 520 eV with 2×2×2 k-points. Those runs were made earlier, and aren't among the times below.", "known_error": "It missed 20 measured barriers in covalent semiconductors by 0.11 eV on average (at worst 0.75 too low).", "barrier_eV": 0.98}, {"method": "HSE06", "program": "dft", "how": "r²SCAN's value, plus the change from r²SCAN to HSE06 in self-consistent single points, in 64 sites at 520 eV with 2×2×2 k-points.", "known_error": "It missed 20 measured barriers in covalent semiconductors by 0.14 eV on average (at worst 0.76 too low).", "barrier_eV": 1.02}, {"method": "RPA+ on r²SCAN's orbitals", "program": "dft", "how": "r²SCAN's value, plus the change from r²SCAN to exact exchange with random-phase correlation and a local short-range correction, evaluated once on r²SCAN's orbitals. That is for the whole cell of 64 sites at 500 eV, without the cores' correlation, at the one k-point (½, ½, ½).", "known_error": "It missed 19 measured barriers in covalent semiconductors by 0.11 eV on average (at worst 0.78 too low). Another k-point moved its change by up to 0.24 eV in a test with a small gap, and by 0.03 or less in four others.", "doubts": ["Some of these results are doubtful; see the notes after them."], "barrier_eV": 0.95, "each_run_with_its_scf": ["33.7 minutes on 32 vCPUs, with 26 GiB", "29.1 minutes on 32 vCPUs, with 26 GiB"], "notes_on_the_results": {"doubts": ["r²SCAN's gap at that k-point is only 0.33 eV in one structure, and the RPA is unsure at small gaps.", "The program warned of lost_moment, as given below."]}}, {"method": "RPA+ on HSE06's orbitals", "program": "dft", "how": "HSE06's value, plus the change from HSE06 to exact exchange with random-phase correlation and a local short-range correction, evaluated once on HSE06's orbitals. That is for the whole cell of 64 sites at 500 eV, without the cores' correlation, at the one k-point (½, ½, 0).", "known_error": "It missed 20 measured barriers in covalent semiconductors by 0.11 eV on average (at worst 0.77 too low). Other k-points moved its change by up to 0.05 eV in five hops in Si and Ge.", "doubts": ["Some of these results are doubtful; see the notes after them."], "barrier_eV": 0.96, "each_run_with_its_scf": ["34.8 minutes on 32 vCPUs, with 40 GiB", "40.3 minutes on 32 vCPUs, with 40 GiB"], "notes_on_the_results": {"doubts": ["The program warned of lost_moment, as given below."]}}, {"method": "CCSD(T) embedded in RPA+", "program": "dft", "how": "The value in RPA+ on HSE06's orbitals, plus the change when coupled cluster with singles, doubles and perturbative triples replaces it for 59 electrons on and around 1 Pt, 4 P and 1 In, in the same cell and at the same k-point. It keeps about 8 to 11 virtual natural orbitals for each occupied one, with an MP2 correction for more. The rest of the crystal stays in RPA+.", "known_error": "It missed 20 measured barriers in covalent semiconductors by 0.11 eV on average (at worst 0.73 too low). A larger region or more virtual orbitals moved it by up to 0.03 eV in five simple closed-shell hops.", "doubts": ["Some of these results are doubtful; see the notes after them."], "barrier_eV": 0.97, "each_run_with_its_scf_and_rpa": ["129.5 minutes on 60 vCPUs, with 90 GiB", "118.2 minutes on 60 vCPUs, with 90 GiB"], "notes_on_the_results": {"doubts": ["The program warned of lost_moment, as given below."]}}], "warnings_in_those_runs": {"lost_moment": "An atom or the cell lost its initial magnetic moment.", "correlation_precision": "With these settings, the correlated method runs partly below double precision."}, "structures": {"about": "r²SCAN's places in the smaller cell, in Å, of the atoms near the change, at the minimum and then at the saddle, where like atoms are paired by nearness. The saddle needn't lie beside the minimum, so the arrows needn't show a single hop, and an atom's periodic image may be nearer to the guest than the place that is shown. A star marks CCSD(T)'s region.", "unit_cell_ang": [[5.907, 0.0, 0.0], [0.0, 5.907, 0.0], [0.0, 0.0, 5.907]], "supercell_ang": [[0.0, 0.0, 11.814], [11.814, 0.0, 0.0], [0.0, 11.814, 0.0]], "atoms": ["Pt* 0.00 0.00 0.00 → 1.20 0.47 -0.38", "P* 0.76 -1.99 -0.79 → 0.78 -1.78 -0.81", "In* 2.51 -0.29 0.77 → 2.87 -0.42 1.29", "P* 0.73 1.11 2.15 → 0.85 1.04 2.11", "P* -2.16 1.11 -0.75 → -2.25 1.13 -0.84", "P* 3.82 1.15 -0.83 → 3.69 1.04 -0.74", "In -0.78 -0.30 -2.52 → -0.74 -0.32 -2.34", "In -0.69 2.75 0.69 → -0.69 2.57 0.59", "In 2.24 2.56 -2.26 → 2.18 2.57 -2.28"]}, "run_times": ["r²SCAN single point, in the DFT code, 2 runs (65 atoms): 42 to 79 s each on 16 vCPUs (AMD EPYC).", "HSE06 single point, in the DFT code, 2 runs (65 atoms): 429 to 454 s each on 16 vCPUs (AMD EPYC).", "RPA+ single point on r²SCAN's orbitals, in the DFT code, 4 runs (65 atoms): 1,350 to 2,023 s each on 32 vCPUs (AMD EPYC).", "RPA+ single point on HSE06's orbitals, in the DFT code, 2 runs (65 atoms): 2,092 to 2,418 s each on 32 vCPUs (AMD EPYC).", "CCSD(T) within RPA+ single point on HSE06's orbitals, in the DFT code, 2 runs (65 atoms): 7,090 to 7,772 s each on 60 vCPUs (Intel Xeon)."]}